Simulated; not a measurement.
{"subject": "Diffusion of B along the coincidence interface of Ru(0001) with N-terminated TiN(111)", "series": ["Solutes and the host's own atoms diffusing along the coincidence interface of Ru(0001) with N-terminated TiN(111), in which the moving element changes", "Diffusion of B along interfaces of Ru (hcp), in which the liner or cap changes"], "method": "Plane-wave PAW r²SCAN, at a cutoff of 510 eV, with no spin–orbit coupling, zero-point energy, tunnelling or entropy. The periodic cell has 187 sites and one defect, 10.8 Å from its images. Its size is fixed, as are the atoms at its second interface, 12.3 Å away through the Ru and 8.9 Å on the other side. The perfect crystal's cell has 96 sites, and meshes that are about as dense. A learned potential proposed the defect's forms and the hops between them, some of several atoms at once, from 4.5 Å into the Ru, where heights are negative, to 1.0 Å beyond the interface. The guest wasn't tried on the sites of the TiN or inside that, where it may lie lower. An optimiser of ours then relaxed on r²SCAN's forces the forms that might be lowest, and the forms and saddles of the lowest routes, aiming at 0.03 eV/Å, on 4 k-points and with a Gaussian smearing of 0.25 eV. Those runs had no spin. Hops in which atoms pass from site to site in a ring round the cell were left out. Each relaxed hop was traced from end to end, in steps that move no atom by more than about 1 Å, so a short one may have no points but its ends and its top. No frequencies were calculated. Each energy is a single point on 27 k-points, with a search for lower electronic states, extrapolated from a smearing of 0.15 eV. There the program solves a few k-points and interpolates to the rest, and the search's trials take a coarser mesh. The other methods are such single points on r²SCAN's deciding structures, on 27 k-points, scaled to their own volume of Ru: PBEsol (480 eV, lengths × 0.9954) and RPBE (480 eV, lengths × 1.0116). Lengths, charges and moments are r²SCAN's. A route is a chain of hops that carries B on without end, at least partly along the named direction, and its migration barrier is its highest point over that defect's lowest form. Each activation energy counts from the lowest state in its own cell, so where the interface binds the mover it can have a higher one than the crystal and still carry more. An activation energy adds the cost of forming that defect from the lowest state of B in the same cell, with the host's atoms taken from or given to the perfect crystal. B was made to travel only as an interstitial.", "known_errors": "In random cases without a gap, a second search, twice as hard and on another potential, changed the easiest direction's value by 0.03 eV on average (2% of the mean value), and by over 0.1 eV in 4 of 32, and the other direction's by 0.02 eV on average (1% of the mean value), and by over 0.1 eV in 3 of 32. In tests, mostly of metals' grain boundaries, a new search in a cell of about twice the area changed the easiest direction's value by 0.15 eV on average (8% of the mean value), and by over 0.1 eV in 7 of 12, and the other direction's by 0.13 eV on average (6% of the mean value), and by over 0.1 eV in 3 of 11. One ordered boundary or interface at 0 K isn't a real one, which is more disordered and has many routes.", "lab_check": "This sort missed its lab check, of activation energies along wires' interfaces. Differences between liners or caps were off by 0.39 eV, or 128% of their measured size. Real liners and caps are often amorphous, and ours are crystals.", "clean_interface": {"method": "r²SCAN", "surface_cells_of_wire_and_partner": [16, 13], "angle_between_their_shortest_lattice_vectors_deg": 13.9, "wire_strain_percent": 0, "partner_principal_strains_percent": [0.3, 0.3], "wire_thickness_A": 12.3, "partner_thickness_A": 8.9, "wire_atoms_in_a_full_layer": 16, "wire_atoms_added_at_the_interface": 0, "wires_outer_layers": [{"atoms": 16, "spacing_from_the_partners_first_layer_A": 1.81}], "pairs_across_the_interface": {"Ru-N": {"shortest_A": 2.0, "within_2.6_A": {"pairs_per_nm2": 23.7, "mean_A": 2.21}}, "Ru-Ti": {"shortest_A": 2.84, "within_3.67_A": {"pairs_per_nm2": 36.5, "mean_A": 3.27}}}, "work_of_separation_J_m2": 2.63, "work_of_parting_one_layer_within_the_wire_J_m2": 5.77, "found_by": "learned potentials' searches over translations and the number of the wire's atoms, with the lowest forms relaxed in r²SCAN. The orientation and termination were chosen, and the interface was kept sharp."}, "in_the_perfect_crystal": [{"defect": "B on a site", "searched": {"PET-MAD": {"starts": 5, "forms": 1}, "r²SCAN": {"forms": 1}}, "forms": [{"form": "A", "B": {"neighbours_A": {"Ru": [2.2, 2.2, 2.42, 2.43, 2.51, 2.52]}, "next_atom_beyond_those_A": 2.78, "Voronoi_volume_A3": 12.8, "from_the_nearest_Ru_site_A": 0.63, "Bader_charge_e": -0.16}, "over_the_lowest_form_eV": {"r²SCAN": 0.0}}], "lowest_form_over_the_lowest_state_of_B_here_eV": {"r²SCAN": 1.07, "PBEsol": 1.0, "RPBE": 1.1}}, {"defect": "B as an interstitial", "searched": {"PET-MAD": {"starts": 19, "forms": 2, "paths": 4}, "r²SCAN": {"forms": 1, "paths": 1}}, "forms": [{"form": "A", "B": {"neighbours_A": {"Ru": [2.01, 2.02, 2.02, 2.02, 2.02, 2.02]}, "next_atom_beyond_those_A": 3.33, "Voronoi_volume_A3": 8.2, "Bader_charge_e": -0.12}, "over_the_lowest_form_eV": {"r²SCAN": 0.0}}], "lowest_form_over_the_lowest_state_of_B_here_eV": {"r²SCAN": 0.0, "PBEsol": 0.0, "RPBE": 0.0}, "main_hops": [{"hop": 1, "between_forms": ["A", "A"], "atoms_that_move_A": [["B", 2.13]], "B_at_the_top": {"neighbours_A": {"Ru": [1.87, 1.87, 1.87]}, "next_atom_beyond_those_A": 2.62, "Voronoi_volume_A3": 9.5, "Bader_charge_e": 0.64}, "top_over_its_two_ends_eV": {"r²SCAN": [1.75, 1.75]}, "top_over_the_lowest_form_eV": {"r²SCAN": 1.75}}], "lowest_route_in_any_direction": {"hops_in_a_repeat": 2, "repeat_A": 4.26, "highest_hop": 1, "migration_barrier_eV": {"r²SCAN": 1.75, "PBEsol": 1.81, "RPBE": 1.67}}}], "at_the_interface": [{"defect": "B on a site", "searched": {"PET-MAD": {"starts": 28, "forms": 16}, "r²SCAN": {"forms": 3}}, "forms": [{"form": "A", "B": {"height_A": -1.62, "neighbours_A": {"Ru": [2.03, 2.04, 2.04, 2.04, 2.34]}, "next_atom_beyond_those_A": 2.77, "Voronoi_volume_A3": 11.7, "from_the_nearest_Ru_site_A": 1.42, "Bader_charge_e": 0.05}, "over_the_lowest_form_eV": {"r²SCAN": 0.0}}], "lowest_form_over_the_lowest_state_of_B_here_eV": {"r²SCAN": 0.22, "PBEsol": 0.8, "RPBE": 0.28}}, {"defect": "B as an interstitial", "searched": {"PET-MAD": {"starts": 168, "forms": 41, "paths": 721}, "r²SCAN": {"forms": 15, "paths": 13, "further_tops_looked_at": 18}}, "forms": [{"form": "A", "B": {"height_A": 0.65, "neighbours_A": {"N": [1.54, 1.54, 1.54]}, "next_atom_beyond_those_A": 2.31, "Voronoi_volume_A3": 6.7, "Bader_charge_e": 1.79}, "over_the_lowest_form_eV": {"r²SCAN": 0.0}}, {"form": "B", "B": {"height_A": 0.28, "neighbours_A": {"N": [1.5, 1.5]}, "next_atom_beyond_those_A": 2.08, "Voronoi_volume_A3": 7.1, "Bader_charge_e": 1.3}, "over_the_lowest_form_eV": {"r²SCAN": 0.34}}, {"form": "C", "B": {"height_A": 0.44, "neighbours_A": {"N": [1.54, 1.6, 1.64]}, "next_atom_beyond_those_A": 2.04, "Voronoi_volume_A3": 6.6, "Bader_charge_e": 1.52}, "over_the_lowest_form_eV": {"r²SCAN": 0.36}}, {"form": "D", "B": {"height_A": 0.43, "neighbours_A": {"N": [1.44, 1.48]}, "next_atom_beyond_those_A": 2.09, "Voronoi_volume_A3": 7.3, "Bader_charge_e": 1.44}, "over_the_lowest_form_eV": {"r²SCAN": 0.39}}, {"form": "E", "B": {"height_A": 0.62, "neighbours_A": {"N": [1.52, 1.55, 1.56]}, "next_atom_beyond_those_A": 2.12, "Voronoi_volume_A3": 6.3, "Bader_charge_e": 1.81}, "over_the_lowest_form_eV": {"r²SCAN": 0.59}}, {"form": "F", "B": {"height_A": 0.32, "neighbours_A": {"N": [1.47, 1.53]}, "next_atom_beyond_those_A": 2.03, "Voronoi_volume_A3": 7.0, "Bader_charge_e": 1.38}, "over_the_lowest_form_eV": {"r²SCAN": 0.84}}], "lowest_form_over_the_lowest_state_of_B_here_eV": {"r²SCAN": 0.0, "PBEsol": 0.0, "RPBE": 0.0}, "main_hops": [{"hop": 1, "between_forms": ["C", "D"], "atoms_that_move_A": [["B", 1.29]], "B_at_the_top": {"height_A": 0.38, "neighbours_A": {"N": [1.46, 1.5]}, "next_atom_beyond_those_A": 2.01, "Voronoi_volume_A3": 7.1, "Bader_charge_e": 1.45}, "top_over_its_two_ends_eV": {"r²SCAN": [0.49, 0.46]}, "top_over_the_lowest_form_eV": {"r²SCAN": 0.85}}, {"hop": 2, "between_forms": ["F", "E"], "atoms_that_move_A": [["B", 0.57]], "B_at_the_top": {"height_A": 0.43, "neighbours_A": {"N": [1.47, 1.51]}, "next_atom_beyond_those_A": 2.08, "Voronoi_volume_A3": 6.8, "Bader_charge_e": 1.48}, "top_over_its_two_ends_eV": {"r²SCAN": [0.03, 0.29]}, "top_over_the_lowest_form_eV": {"r²SCAN": 0.88}}, {"hop": 3, "between_forms": ["E", "B"], "atoms_that_move_A": [["B", 2.26]], "B_at_the_top": {"height_A": -0.02, "neighbours_A": {"N": [1.38]}, "next_atom_beyond_those_A": 1.91, "Voronoi_volume_A3": 8.4, "Bader_charge_e": 1.02}, "top_over_its_two_ends_eV": {"r²SCAN": [0.65, 0.9]}, "top_over_the_lowest_form_eV": {"r²SCAN": 1.24}}, {"hop": 4, "between_forms": ["F", "E"], "atoms_that_move_A": [["B", 2.56]], "B_at_the_top": {"height_A": -0.01, "neighbours_A": {"N": [1.37]}, "next_atom_beyond_those_A": 1.91, "Voronoi_volume_A3": 8.6, "Bader_charge_e": 1.05}, "top_over_its_two_ends_eV": {"r²SCAN": [0.57, 0.82]}, "top_over_the_lowest_form_eV": {"r²SCAN": 1.41}}], "lowest_route_along_[2-1-10]": {"hops_in_a_repeat": 10, "repeat_A": {"[2-1-10]": 5.41, "[01-10]": 9.37}, "highest_hop": 4, "migration_barrier_eV": {"r²SCAN": 1.41, "PBEsol": 1.96, "RPBE": 1.39}}, "lowest_route_along_[01-10]": {"hops_in_a_repeat": 10, "repeat_A": {"[2-1-10]": 5.41, "[01-10]": 9.37}, "highest_hop": 4, "migration_barrier_eV": {"r²SCAN": 1.41, "PBEsol": 1.96, "RPBE": 1.39}}}], "result": {"in the perfect crystal": {"carried_in_r²SCAN_by": "B as an interstitial", "activation_energy_eV": {"r²SCAN": 1.75, "PBEsol": 1.81, "RPBE": 1.67}}, "along [2-1-10]": {"carried_in_r²SCAN_by": "B as an interstitial", "activation_energy_eV": {"r²SCAN": 1.41, "PBEsol": 1.96, "RPBE": 1.39}}, "along [01-10]": {"carried_in_r²SCAN_by": "B as an interstitial", "activation_energy_eV": {"r²SCAN": 1.41, "PBEsol": 1.96, "RPBE": 1.39}}, "segregation_energy_eV_negative_if_bound": {"r²SCAN": -0.7, "PBEsol": -1.16, "RPBE": -0.72}, "easiest_top_over_the_lowest_state_in_the_perfect_crystal_eV": {"r²SCAN": 0.71, "PBEsol": 0.8, "RPBE": 0.66}, "easiest_direction_less_the_perfect_crystal_eV": {"r²SCAN": -0.34, "PBEsol": 0.15, "RPBE": -0.28}, "agreement": "The methods disagree on the sign. In r²SCAN and RPBE the activation energy is lower along the interface. In PBEsol the activation energy is higher along the interface. They span 0.49 eV, or 144% of the largest.", "with_the_segregation_energy_counted": {"about": "That difference plus the segregation energy is the change in the activation energy of the flux of B, while it's dilute and in equilibrium with the perfect crystal. A strongly bound one soon fills its sites, and then gains less.", "easiest_direction_less_the_perfect_crystal_eV": {"r²SCAN": -1.05, "PBEsol": -1.01, "RPBE": -1.0}, "agreement": "The methods agree on the sign. In r²SCAN, PBEsol and RPBE that flux has a lower activation energy along the interface. They span 0.05 eV, or 5% of the largest."}, "log10_rates": {"about": "The common logarithm of (kT/h) exp(−E/kT), per second, with that activation energy as E. The prefactor is assumed, and entropies and correlation are left out, so it may be off by a few powers of ten.", "at_100_C": {"easiest direction": {"r²SCAN": -6.2, "PBEsol": -13.6, "RPBE": -5.9, "spread": 7.7}, "perfect crystal": {"r²SCAN": -10.7, "PBEsol": -11.6, "RPBE": -9.7, "spread": 1.9}}, "at_400_C": {"easiest direction": {"r²SCAN": 2.6, "PBEsol": -1.5, "RPBE": 2.7, "spread": 4.2}, "perfect crystal": {"r²SCAN": 0.0, "PBEsol": -0.4, "RPBE": 0.6, "spread": 1.0}}}}, "structures": {"of": "B as an interstitial, at the interface, relaxed in r²SCAN", "cell_A": [[10.8172, 0.0, 0.0], [-5.4086, 9.368, 0.0], [0.0, 0.0, 21.232]], "interface_at_z_A": 10.62, "symbols": "Ru Ru Ru Ru Ru Ru Ru Ru Ru Ru Ru Ru Ru Ru Ru Ru Ti Ti Ti Ti Ti Ti Ti Ti Ti Ti Ti Ti Ti N N N N N N N N N N N N N Ru Ru Ru Ru Ru Ru Ru Ru Ru Ru Ru Ru Ru Ru Ru Ru Ru Ru Ru Ru Ru Ru Ru Ru Ru Ru Ru Ru Ru Ru Ru Ru Ru Ru Ru Ru Ru Ru Ru Ru Ru Ru Ru Ru Ru Ru Ru Ru Ru Ru Ru Ru Ru Ru Ru Ru Ru Ru Ru Ru Ru Ru Ru Ru Ru Ru Ru Ru Ru Ru Ru Ru Ru Ru Ru Ru Ru Ru Ru Ru N N N N N N N N N N N N N Ti Ti Ti Ti Ti Ti Ti Ti Ti Ti Ti Ti Ti N N N N N N N N N N N N N Ti Ti Ti Ti Ti Ti Ti Ti Ti Ti Ti Ti Ti N N N N N N N N N N N N N B", "lowest_form_A": [[-4.25, 8.99, 20.37], [-0.08, 2.08, 20.37], [-1.44, 4.42, 20.41], [-2.9, 6.71, 20.42], [-1.46, 8.97, 20.31], [2.67, 1.92, 20.37], [1.29, 4.35, 20.31], [-0.12, 6.71, 20.39], [1.29, 9.0, 20.39], [5.38, 1.93, 20.41], [3.97, 4.24, 20.42], [2.57, 6.64, 20.39], [3.92, 9.04, 20.31], [8.09, 2.05, 20.42], [6.66, 4.33, 20.43], [5.22, 6.63, 20.41], [7.05, 2.64, 17.57], [9.14, 0.45, 17.53], [-0.86, 3.33, 17.61], [5.87, 7.68, 17.61], [1.25, 1.21, 17.66], [2.05, 4.12, 17.53], [-2.89, 5.52, 17.57], [-2.04, 8.42, 17.53], [4.15, 1.97, 17.61], [5.0, 4.84, 17.57], [-0.01, 6.27, 17.53], [0.85, 9.13, 17.53], [2.9, 6.96, 17.53], [8.69, 2.13, 18.5], [5.36, 9.35, 18.65], [0.83, 2.95, 18.65], [-3.27, 7.19, 18.5], [2.96, 0.7, 18.65], [3.74, 3.67, 18.5], [-1.24, 5.04, 18.5], [-0.4, 7.94, 18.65], [5.81, 1.44, 18.5], [6.66, 4.33, 18.43], [1.65, 5.78, 18.65], [2.5, 8.64, 18.65], [4.58, 6.51, 18.5], [-0.11, 0.44, 1.2], [-1.44, 2.78, 1.24], [-2.82, 5.11, 1.24], [-4.17, 7.46, 1.24], [2.59, 0.42, 1.2], [1.26, 2.77, 1.2], [-0.09, 5.11, 1.22], [-1.46, 7.46, 1.21], [5.29, 0.42, 1.22], [3.95, 2.75, 1.24], [2.6, 5.11, 1.21], [1.25, 7.45, 1.2], [8.01, 0.43, 1.21], [6.66, 2.78, 1.25], [5.31, 5.1, 1.24], [3.95, 7.47, 1.22], [3.95, 9.02, 3.33], [8.01, 1.99, 3.34], [6.66, 4.33, 3.36], [5.3, 6.67, 3.35], [-4.17, 9.01, 3.35], [-0.1, 1.99, 3.35], [-1.46, 4.34, 3.35], [-2.81, 6.67, 3.34], [-1.46, 9.01, 3.33], [2.6, 1.98, 3.35], [1.25, 4.33, 3.33], [-0.11, 6.67, 3.33], [1.25, 9.01, 3.33], [5.31, 1.98, 3.35], [3.96, 4.33, 3.34], [2.6, 6.67, 3.33], [8.0, 0.43, 5.49], [6.65, 2.78, 5.5], [5.31, 5.12, 5.5], [3.96, 7.45, 5.5], [-0.1, 0.42, 5.47], [-1.46, 2.77, 5.48], [-2.81, 5.1, 5.5], [-4.16, 7.45, 5.48], [2.61, 0.43, 5.48], [1.24, 2.77, 5.47], [-0.11, 5.11, 5.5], [-1.45, 7.45, 5.49], [5.3, 0.43, 5.5], [3.95, 2.78, 5.48], [2.6, 5.12, 5.49], [1.25, 7.45, 5.49], [3.94, 9.01, 7.58], [7.98, 2.0, 7.62], [6.66, 4.33, 7.68], [5.31, 6.67, 7.64], [-4.15, 9.01, 7.58], [-0.12, 1.98, 7.58], [-1.46, 4.32, 7.64], [-2.8, 6.65, 7.62], [-1.45, 9.01, 7.58], [2.6, 2.0, 7.58], [1.25, 4.34, 7.58], [-0.1, 6.67, 7.63], [1.24, 9.01, 7.63], [5.3, 2.0, 7.64], [3.97, 4.35, 7.62], [2.6, 6.68, 7.63], [8.01, 0.37, 9.68], [6.58, 2.73, 9.78], [5.3, 5.19, 9.78], [4.0, 7.44, 9.7], [-0.09, 0.36, 9.59], [-1.51, 2.66, 9.67], [-2.74, 5.07, 9.78], [-4.04, 7.46, 9.67], [2.65, 0.47, 9.59], [1.18, 2.79, 9.59], [-0.14, 5.08, 9.7], [-1.41, 7.48, 9.67], [5.29, 0.47, 9.7], [3.88, 2.87, 9.67], [2.55, 5.14, 9.67], [1.25, 7.45, 9.7], [-3.36, 7.28, 11.59], [-1.22, 5.06, 11.47], [-0.41, 7.95, 11.46], [0.92, 2.67, 11.62], [1.65, 5.77, 11.46], [2.51, 8.64, 11.46], [2.68, 0.76, 11.62], [3.7, 3.54, 11.6], [4.56, 6.51, 11.47], [10.97, 0.2, 11.62], [5.82, 1.43, 11.47], [6.66, 4.33, 11.3], [8.82, 2.16, 11.6], [6.22, 6.02, 12.47], [8.34, 3.87, 12.47], [-1.66, 6.74, 12.51], [-0.52, 1.74, 12.77], [0.44, 4.55, 12.52], [1.25, 7.45, 12.55], [-3.74, 8.78, 12.77], [2.59, 2.47, 12.77], [3.32, 5.29, 12.5], [4.17, 8.21, 12.52], [4.55, 0.24, 12.52], [5.42, 3.1, 12.47], [7.5, 0.96, 12.51], [-2.91, 5.52, 13.8], [-0.84, 3.4, 13.87], [0.01, 6.24, 13.8], [1.25, 1.21, 13.99], [2.07, 4.12, 13.86], [2.92, 6.99, 13.8], [-2.05, 8.41, 13.86], [4.19, 1.92, 13.87], [5.01, 4.82, 13.8], [5.8, 7.67, 13.87], [0.82, 9.14, 13.8], [7.06, 2.66, 13.8], [9.14, 0.47, 13.86], [6.66, 4.33, 15.0], [8.71, 2.17, 15.07], [-1.22, 5.04, 15.02], [5.42, 9.37, 15.13], [0.83, 2.88, 15.13], [1.68, 5.78, 15.02], [-3.31, 7.19, 15.07], [2.91, 0.73, 15.13], [3.76, 3.64, 15.07], [4.58, 6.52, 15.02], [-0.41, 7.91, 15.02], [5.8, 1.43, 15.02], [2.48, 8.66, 15.02], [8.32, 3.86, 16.22], [-0.41, 1.69, 16.31], [0.42, 4.59, 16.26], [-3.75, 8.9, 16.31], [2.5, 2.41, 16.31], [3.32, 5.3, 16.24], [-1.65, 6.73, 16.24], [4.59, 0.24, 16.26], [5.42, 3.13, 16.22], [6.24, 6.0, 16.22], [1.25, 7.45, 16.25], [7.48, 0.96, 16.24], [4.14, 8.17, 16.26], [1.25, 1.21, 11.26]], "top_of_the_easiest_route_A": [[-4.25, 8.99, 20.37], [-0.08, 2.08, 20.37], [-1.44, 4.42, 20.41], [-2.9, 6.71, 20.42], [-1.46, 8.97, 20.31], [2.67, 1.92, 20.37], [1.29, 4.35, 20.31], [-0.12, 6.71, 20.39], [1.29, 9.0, 20.39], [5.38, 1.93, 20.41], [3.97, 4.24, 20.42], [2.57, 6.64, 20.39], [3.92, 9.04, 20.31], [8.09, 2.05, 20.42], [6.66, 4.33, 20.43], [5.22, 6.63, 20.41], [7.05, 2.64, 17.57], [9.14, 0.45, 17.53], [-0.86, 3.33, 17.61], [5.87, 7.68, 17.61], [1.25, 1.21, 17.66], [2.05, 4.12, 17.53], [-2.89, 5.52, 17.57], [-2.04, 8.42, 17.53], [4.15, 1.97, 17.61], [5.0, 4.84, 17.57], [-0.01, 6.27, 17.53], [0.85, 9.13, 17.53], [2.9, 6.96, 17.53], [8.69, 2.13, 18.5], [5.36, 9.35, 18.65], [0.83, 2.95, 18.65], [-3.27, 7.19, 18.5], [2.96, 0.7, 18.65], [3.74, 3.67, 18.5], [-1.24, 5.04, 18.5], [-0.4, 7.94, 18.65], [5.81, 1.44, 18.5], [6.66, 4.33, 18.43], [1.65, 5.78, 18.65], [2.5, 8.64, 18.65], [4.58, 6.51, 18.5], [-0.11, 0.45, 1.2], [-1.44, 2.79, 1.24], [-2.81, 5.12, 1.24], [-4.17, 7.47, 1.23], [2.59, 0.43, 1.2], [1.26, 2.78, 1.2], [-0.09, 5.12, 1.22], [-1.46, 7.46, 1.21], [5.3, 0.42, 1.22], [3.95, 2.76, 1.23], [2.6, 5.12, 1.2], [1.25, 7.46, 1.2], [8.02, 0.44, 1.2], [6.66, 2.78, 1.24], [5.31, 5.12, 1.24], [3.95, 7.48, 1.22], [3.95, 9.04, 3.33], [8.02, 2.02, 3.34], [6.66, 4.35, 3.35], [5.3, 6.69, 3.34], [-4.17, 9.04, 3.34], [-0.1, 2.02, 3.35], [-1.45, 4.36, 3.35], [-2.81, 6.69, 3.35], [-1.46, 9.03, 3.33], [2.6, 2.0, 3.35], [1.25, 4.35, 3.34], [-0.1, 6.7, 3.33], [1.26, 9.04, 3.33], [5.32, 2.0, 3.35], [3.96, 4.34, 3.34], [2.61, 6.69, 3.33], [8.02, 0.47, 5.5], [6.65, 2.81, 5.49], [5.31, 5.14, 5.48], [3.96, 7.5, 5.5], [-0.1, 0.46, 5.49], [-1.45, 2.81, 5.49], [-2.81, 5.12, 5.48], [-4.17, 7.5, 5.47], [2.6, 0.47, 5.48], [1.24, 2.81, 5.49], [-0.1, 5.15, 5.51], [-1.45, 7.49, 5.49], [5.31, 0.47, 5.48], [3.95, 2.8, 5.48], [2.6, 5.13, 5.48], [1.26, 7.5, 5.48], [3.96, 9.08, 7.61], [8.0, 2.07, 7.63], [6.65, 4.37, 7.66], [5.31, 6.7, 7.61], [-4.16, 9.06, 7.59], [-0.1, 2.04, 7.6], [-1.45, 4.4, 7.64], [-2.86, 6.66, 7.55], [-1.46, 9.09, 7.57], [2.59, 2.05, 7.6], [1.25, 4.4, 7.62], [-0.08, 6.74, 7.61], [1.27, 9.08, 7.62], [5.31, 2.03, 7.62], [3.97, 4.38, 7.62], [2.64, 6.7, 7.56], [8.02, 0.53, 9.72], [6.57, 2.78, 9.76], [5.3, 5.24, 9.78], [4.05, 7.47, 9.69], [-0.07, 0.44, 9.65], [-1.47, 2.78, 9.69], [-2.76, 5.12, 9.76], [-4.13, 7.5, 9.68], [2.63, 0.53, 9.65], [1.19, 2.84, 9.65], [-0.12, 5.22, 9.75], [-1.68, 7.56, 9.53], [5.31, 0.5, 9.67], [3.89, 2.89, 9.67], [2.56, 5.2, 9.68], [1.56, 7.62, 9.63], [-3.32, 7.22, 11.55], [-1.25, 5.08, 11.51], [-0.46, 7.89, 11.86], [0.85, 2.9, 11.63], [1.68, 5.72, 11.54], [2.47, 8.58, 11.44], [2.93, 0.67, 11.64], [3.74, 3.54, 11.59], [4.54, 6.46, 11.47], [10.78, 0.0, 11.61], [5.83, 1.36, 11.5], [6.64, 4.31, 11.29], [8.74, 2.1, 11.52], [6.19, 5.98, 12.5], [8.34, 3.82, 12.46], [-1.78, 6.68, 12.64], [-0.41, 1.7, 12.5], [0.42, 4.58, 12.58], [1.34, 7.41, 12.62], [-3.78, 8.88, 12.51], [2.49, 2.37, 12.51], [3.33, 5.22, 12.54], [4.16, 8.14, 12.57], [4.57, 0.28, 12.64], [5.43, 3.06, 12.49], [7.52, 0.92, 12.56], [-2.94, 5.48, 13.83], [-0.85, 3.34, 13.84], [0.0, 6.21, 13.88], [1.24, 1.19, 13.89], [2.08, 4.06, 13.87], [2.93, 6.94, 13.85], [-2.1, 8.4, 13.91], [4.17, 1.92, 13.86], [5.01, 4.79, 13.81], [5.83, 7.66, 13.84], [0.85, 9.12, 13.88], [7.07, 2.63, 13.8], [9.15, 0.46, 13.85], [6.66, 4.32, 15.0], [8.73, 2.14, 15.03], [-1.23, 5.02, 15.06], [5.4, 9.35, 15.06], [0.82, 2.86, 15.08], [1.68, 5.76, 15.06], [-3.35, 7.2, 15.06], [2.9, 0.71, 15.09], [3.75, 3.59, 15.04], [4.56, 6.49, 15.04], [-0.4, 7.89, 15.07], [5.83, 1.42, 15.06], [2.48, 8.63, 15.06], [8.32, 3.83, 16.22], [-0.4, 1.68, 16.29], [0.42, 4.56, 16.26], [-3.76, 8.9, 16.29], [2.49, 2.39, 16.29], [3.33, 5.28, 16.25], [-1.67, 6.72, 16.25], [4.58, 0.24, 16.26], [5.4, 3.11, 16.22], [6.24, 6.0, 16.22], [1.25, 7.44, 16.27], [7.5, 0.95, 16.25], [4.16, 8.16, 16.26], [5.32, -1.85, 10.6]]}, "run_times": ["search for forms and paths on the learned potential PET-MAD, 17 runs (96 to 188 atoms): 2 to 3,230 s each on 8 vCPUs (AMD EPYC, Intel Xeon).", "search for forms and paths on the learned potential PET-MAD (188 atoms): 7,536 s on 16 vCPUs (AMD EPYC).", "force constants on the learned potential PET-MAD, from which DFT's optimiser starts, 14 runs (187 to 188 atoms): 52 to 298 s each on 8 vCPUs (AMD EPYC, Intel Xeon).", "r²SCAN relaxations of forms, paths and saddles in the DFT code, 16 runs (187 to 188 atoms): 21 to 255 s each on one H100.", "r²SCAN single point, with a search for lower electronic states, in the DFT code, 11 runs (187 to 188 atoms): 47 to 60 s each on one H100.", "PBEsol stresses of the perfect crystal, for its lattice, in the DFT code (2 atoms): 13 s on 16 vCPUs (AMD EPYC).", "PBEsol single point, with a search for lower electronic states, in the DFT code, 3 runs (187 to 188 atoms): 30 to 35 s each on one H100.", "RPBE stresses of the perfect crystal, for its lattice, in the DFT code (2 atoms): 13 s on 16 vCPUs (AMD EPYC).", "RPBE single point, with a search for lower electronic states, in the DFT code, 3 runs (187 to 188 atoms): 34 to 40 s each on one H100.", "r²SCAN single point, with a search for lower electronic states, in the DFT code (187 atoms): 47 s on one H200.", "PBEsol single point, with a search for lower electronic states, in the DFT code (187 atoms): 29 s on one H200.", "RPBE single point, with a search for lower electronic states, in the DFT code (187 atoms): 29 s on one H200.", "r²SCAN relaxations of forms, paths and saddles in the DFT code, 3 runs (96 to 97 atoms): 271 to 874 s each on 8 vCPUs (AMD EPYC, Intel Xeon).", "r²SCAN single point, with a search for lower electronic states, in the DFT code, 4 runs (96 to 97 atoms): 584 to 2,188 s each on 8 vCPUs (AMD EPYC, Intel Xeon).", "PBEsol single point, with a search for lower electronic states, in the DFT code, 4 runs (96 to 97 atoms): 355 to 631 s each on 8 vCPUs (AMD EPYC, AMD EPYC 9755).", "RPBE single point, with a search for lower electronic states, in the DFT code, 4 runs (96 to 97 atoms): 338 to 982 s each on 8 vCPUs (AMD EPYC, AMD EPYC 9755, Intel Xeon)."]}